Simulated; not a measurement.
{"series": "Reactions with HBr in the gas: protolysis, by its H–Br, at a precursor's H", "what_changes": "the precursor, which may be a fragment of one or the product of its earlier exchanges, and may never have been made", "about": "These values are gathered from the members' own records, and the series may have further members that aren't given here. A pair of members is compared in the methods that have both. The methods disagree on it if two put it in opposite orders, each by more than any stated margin, and it's otherwise too close to tell if one is within that margin. Signs are counted likewise. A percentage is null where the mean size is within the margin. Agreement between methods doesn't show that they're right.", "quantities": [{"quantity": "the reaction's enthalpy at 298 K, in kJ/mol", "methods_and_checks": ["Single points in def2-TZVPD in PySCF, on ωB97X-D3(BJ) structures (or in a few cases ωB97X-V's) that the learned potential OrbMol-v2 proposed, with harmonic thermal terms. Each is one reaction of free molecules in the gas, which was listed by rule, and the pair may react faster in another way. Against measurements on small molecules, ωB97M-V missed three of our five marks. Its reaction enthalpies are off by 7 kJ/mol on average (8%) in 27 cases with no transition metal, which passed, and by 20 (24%) in 14 with one, which missed. Its 16 rates of abstraction are off threefold on average, which passed. Its 12 other rates are off twentyfold, and their changes between like cases by 106%, which missed. The worst are its only two of transition metals: Ti(NMe2)4 with NH3 is ten million times too slow, for no known reason, and Fe(CO)4 with H2, which changes spin, 20,000 times too fast. Its 20 activation energies are off by 7 kJ/mol (42%), which missed. In that order CCSD(T), which lacks that Ti case, is off by 6%, 16%, elevenfold, eightfold and 21%. Four more cases have no calculated rate. Nearly all the rates are of silanes and germanes, and none is of Mo, W, Ru, Rh or Ir, nor of an exchange between centres, a silylation, an addition to an oxo or a transfer of O."], "members": [{"member": "AlH(CH3)2 + HBr → Al(CH3)2Br + H2", "ωB97M-V": -158.8, "PW6B95-D3(BJ)": -161.4, "PBE0-D3(BJ)": -159.5, "r²SCAN-D4": -166.2}, {"member": "GeH4 + HBr → GeH3Br + H2", "ωB97M-V": -60.7, "PW6B95-D3(BJ)": -64.5, "PBE0-D3(BJ)": -61.8, "r²SCAN-D4": -64.5}, {"member": "MoH2Cp2 + HBr → MoHCp2Br + H2 (Cp is cyclopentadienyl, C5H5)", "ωB97M-V": -65.1, "PW6B95-D3(BJ)": -73.1, "PBE0-D3(BJ)": -65.1, "r²SCAN-D4": -68.5}, {"member": "RhH(CO)4 + HBr → RhBr(CO)4 + H2", "ωB97M-V": -17.4, "PW6B95-D3(BJ)": -23.4, "PBE0-D3(BJ)": -13.9, "r²SCAN-D4": -16.0}, {"member": "SiH(CH3)3 + HBr → SiBr(CH3)3 + H2", "ωB97M-V": -99.6, "PW6B95-D3(BJ)": -99.8, "PBE0-D3(BJ)": -99.5, "r²SCAN-D4": -103.5}, {"member": "SiH(N(CH3)2)3 + HBr → SiBr(N(CH3)2)3 + H2", "ωB97M-V": -103.6, "PW6B95-D3(BJ)": -105.3, "PBE0-D3(BJ)": -103.3, "r²SCAN-D4": -106.8}, {"member": "SiH2Cl2 + HBr → SiHBrCl2 + H2", "ωB97M-V": -75.3, "PW6B95-D3(BJ)": -77.4, "PBE0-D3(BJ)": -76.0, "r²SCAN-D4": -80.9}, {"member": "SiH2I2 + HBr → SiHBrI2 + H2", "ωB97M-V": -71.6, "PW6B95-D3(BJ)": -75.4, "PBE0-D3(BJ)": -72.9, "r²SCAN-D4": -76.7}, {"member": "SiH3N(CH3)2 + HBr → SiH2BrN(CH3)2 + H2", "ωB97M-V": -98.1, "PW6B95-D3(BJ)": -99.9, "PBE0-D3(BJ)": -99.0, "r²SCAN-D4": -103.7}, {"member": "SiHCl3 + HBr → SiBrCl3 + H2", "ωB97M-V": -68.1, "PW6B95-D3(BJ)": -69.9, "PBE0-D3(BJ)": -68.4, "r²SCAN-D4": -72.9}, {"member": "TaH3Cp2 + HBr → TaH2Cp2Br + H2 (Cp is cyclopentadienyl, C5H5)", "ωB97M-V": -85.6, "PW6B95-D3(BJ)": -94.3, "PBE0-D3(BJ)": -86.8, "r²SCAN-D4": -89.0}, {"member": "WH2Cp2 + HBr → WHCp2Br + H2 (Cp is cyclopentadienyl, C5H5)", "ωB97M-V": -68.3, "PW6B95-D3(BJ)": -74.6, "PBE0-D3(BJ)": -67.4, "r²SCAN-D4": -69.8}], "agreement": {"margin": 4.0, "all methods": {"on_each_member's_sign": {"agree": 12, "disagree": 0}, "on_each_pair's_order": {"agree": 54, "disagree": 0, "too_close_to_tell": 12}}, "PW6B95-D3(BJ) against ωB97M-V": {"on_each_member's_sign": {"agree": 12, "disagree": 0}, "on_each_pair's_order": {"agree": 56, "disagree": 0, "too_close_to_tell": 10}, "mean_difference": -3.9, "mean_absolute_difference_as_percent_of_the_mean_size": 4.8, "mean_absolute_difference_in_changes_between_members_as_percent_of_their_mean_size": 8.7}, "PBE0-D3(BJ) against ωB97M-V": {"on_each_member's_sign": {"agree": 12, "disagree": 0}, "on_each_pair's_order": {"agree": 57, "disagree": 0, "too_close_to_tell": 9}, "mean_difference": -0.117, "mean_absolute_difference_as_percent_of_the_mean_size": 1.1, "mean_absolute_difference_in_changes_between_members_as_percent_of_their_mean_size": 3.7}, "r²SCAN-D4 against ωB97M-V": {"on_each_member's_sign": {"agree": 12, "disagree": 0}, "on_each_pair's_order": {"agree": 56, "disagree": 0, "too_close_to_tell": 10}, "mean_difference": -3.86, "mean_absolute_difference_as_percent_of_the_mean_size": 5.1, "mean_absolute_difference_in_changes_between_members_as_percent_of_their_mean_size": 6.8}}}, {"quantity": "the enthalpy of the fastest path's highest saddle over the free reactants at 298 K, in kJ/mol", "methods_and_checks": ["Single points in def2-TZVPD in PySCF, on ωB97X-D3(BJ) structures (or in a few cases ωB97X-V's) that the learned potential OrbMol-v2 proposed, with harmonic thermal terms. Each is one reaction of free molecules in the gas, which was listed by rule, and the pair may react faster in another way. Against measurements on small molecules, ωB97M-V missed three of our five marks. Its reaction enthalpies are off by 7 kJ/mol on average (8%) in 27 cases with no transition metal, which passed, and by 20 (24%) in 14 with one, which missed. Its 16 rates of abstraction are off threefold on average, which passed. Its 12 other rates are off twentyfold, and their changes between like cases by 106%, which missed. The worst are its only two of transition metals: Ti(NMe2)4 with NH3 is ten million times too slow, for no known reason, and Fe(CO)4 with H2, which changes spin, 20,000 times too fast. Its 20 activation energies are off by 7 kJ/mol (42%), which missed. In that order CCSD(T), which lacks that Ti case, is off by 6%, 16%, elevenfold, eightfold and 21%. Four more cases have no calculated rate. Nearly all the rates are of silanes and germanes, and none is of Mo, W, Ru, Rh or Ir, nor of an exchange between centres, a silylation, an addition to an oxo or a transfer of O."], "members": [{"member": "GeH4 + HBr → GeH3Br + H2", "ωB97M-V": 161.8, "PW6B95-D3(BJ)": 152.3, "PBE0-D3(BJ)": 144.7, "r²SCAN-D4": 144.0}, {"member": "MoH2Cp2 + HBr → MoHCp2Br + H2 (Cp is cyclopentadienyl, C5H5)", "ωB97M-V": 82.0, "PW6B95-D3(BJ)": 70.7, "PBE0-D3(BJ)": 80.0, "r²SCAN-D4": 74.8}, {"member": "SiH(CH3)3 + HBr → SiBr(CH3)3 + H2", "ωB97M-V": 115.3, "PW6B95-D3(BJ)": 109.4, "PBE0-D3(BJ)": 101.9, "r²SCAN-D4": 99.7}, {"member": "SiH(N(CH3)2)3 + HBr → SiBr(N(CH3)2)3 + H2", "ωB97M-V": 92.8, "PW6B95-D3(BJ)": 84.4, "PBE0-D3(BJ)": 84.8, "r²SCAN-D4": 80.5}, {"member": "SiH2Cl2 + HBr → SiHBrCl2 + H2", "ωB97M-V": 151.9, "PW6B95-D3(BJ)": 141.4, "PBE0-D3(BJ)": 130.5, "r²SCAN-D4": 127.6}, {"member": "SiH2I2 + HBr → SiHBrI2 + H2", "ωB97M-V": 154.8, "PW6B95-D3(BJ)": 141.4, "PBE0-D3(BJ)": 131.7, "r²SCAN-D4": 130.5}, {"member": "SiH3N(CH3)2 + HBr → SiH2BrN(CH3)2 + H2", "ωB97M-V": 102.6, "PW6B95-D3(BJ)": 92.9, "PBE0-D3(BJ)": 84.6, "r²SCAN-D4": 82.0}, {"member": "SiHCl3 + HBr → SiBrCl3 + H2", "ωB97M-V": 177.5, "PW6B95-D3(BJ)": 166.6, "PBE0-D3(BJ)": 155.8, "r²SCAN-D4": 153.2}, {"member": "TaH3Cp2 + HBr → TaH2Cp2Br + H2 (Cp is cyclopentadienyl, C5H5)", "ωB97M-V": 50.2, "PW6B95-D3(BJ)": 40.0, "PBE0-D3(BJ)": 48.3, "r²SCAN-D4": 48.1}, {"member": "WH2Cp2 + HBr → WHCp2Br + H2 (Cp is cyclopentadienyl, C5H5)", "ωB97M-V": 92.4, "PW6B95-D3(BJ)": 82.1, "PBE0-D3(BJ)": 89.9, "r²SCAN-D4": 85.6}], "agreement": {"margin": 4.0, "all methods": {"on_each_member's_sign": {"agree": 10, "disagree": 0}, "on_each_pair's_order": {"agree": 41, "disagree": 1, "too_close_to_tell": 3}}, "PW6B95-D3(BJ) against ωB97M-V": {"on_each_member's_sign": {"agree": 10, "disagree": 0}, "on_each_pair's_order": {"agree": 43, "disagree": 0, "too_close_to_tell": 2}, "mean_difference": -10.0, "mean_absolute_difference_as_percent_of_the_mean_size": 8.5, "mean_absolute_difference_in_changes_between_members_as_percent_of_their_mean_size": 4.4}, "PBE0-D3(BJ) against ωB97M-V": {"on_each_member's_sign": {"agree": 10, "disagree": 0}, "on_each_pair's_order": {"agree": 41, "disagree": 1, "too_close_to_tell": 3}, "mean_difference": -12.9, "mean_absolute_difference_as_percent_of_the_mean_size": 10.9, "mean_absolute_difference_in_changes_between_members_as_percent_of_their_mean_size": 20.7}, "r²SCAN-D4 against ωB97M-V": {"on_each_member's_sign": {"agree": 10, "disagree": 0}, "on_each_pair's_order": {"agree": 41, "disagree": 0, "too_close_to_tell": 4}, "mean_difference": -15.5, "mean_absolute_difference_as_percent_of_the_mean_size": 13.1, "mean_absolute_difference_in_changes_between_members_as_percent_of_their_mean_size": 19.7}}}]}